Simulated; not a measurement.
{"property": "local vibrational modes of a defect", "host": "α-Al₂O₃", "formula": "Al2O3", "defect": "La on a site of Al paired with Si on a site of Al", "symbol": "La_Al–Si_Al", "charge": "-1", "space_group_of_the_host": "R-3c", "series": ["Local modes of Si on a site of Al paired with another defect, in α-Al₂O₃", "Local modes of La_Al–Si_Al in α-Al₂O₃, by charge", "Local modes of La_Al–Si_Al(-1) across hosts"], "method": "Every value is calculated by DFT, and not measured, in the plane-wave PAW program VASP 6.6.1, and is in the meta-GGA r²SCAN unless it's under another method's name. The cell has 80 sites, on the lattice of r²SCAN in our DFT code, with one mean-value k-point, a cutoff of 500 eV and the PAW files Al, La_GW, O_GW_new and Si. Its charge has a uniform background, and its forces no correction for that. Each run began with a rough one in PBEsol, from neutral atoms, whose mismatch in charge can set off a BRMIX warning there. The form and spin that it starts from were the lowest at this charge in HSE06, in a search of many sites, shapes and spins in our DFT code, on an earlier build, in which this charge is stable for some Fermi levels. That leaves out states whose carrier spreads into the host's bands. Such a search misses a lower form in about 4% of cases. r²SCAN relaxed that start, and moved the light atom (Si#1) by ±0.02 Å along three axes. The other force constants began as the perfect supercell's in r²SCAN, with guessed springs for new bonds. Those that a local mode needs were then calculated, by further moves along it, until at least 95% of it lay along calculated moves. That analysis is by our own code. To compare methods, the screened hybrid HSE06 and the GGAs PBEsol and RPBE were each set to relax the defect in that cell, and to move one light atom there along its stiffest axis. All keep that one lattice. Each method's own would change its values. There is no dispersion term, spin–orbit coupling, temperature or zero-point expansion of the lattice.", "lab_check": "For modes of heavier atoms, r²SCAN passed a check against 45 measured lines in semiconductors, with none in an oxide. It found no mode for one. Its harmonic values of the rest were 2.0% off on average and 9% at worst, and its changes between defects in one host were 8% off, with the right sign in 269 of the 270 that were over 3%. HSE06 was about 2% off, and PBEsol and RPBE 3 to 4% too low. Over both H and heavier atoms, 45 isotope shifts were 4.6% off. Most of the measured lines were read in abstracts, reviews and tables, and no mode in a gap of the host's bands was among them.", "known_error": "In 95 defects in oxides, nitrides and other crystals with wide gaps, a cell of about twice this size changed local modes by 0.5% on average and 2.6% at most, but for one that relaxed otherwise. A 2×2×2 k-mesh changed those of about 120 defects by 0.2% on average and 3% at most. Harder PAW files at 950 eV changed 115 defects' modes by 0.5% on average and 7% at most. Moving every atom changed three defects' by at most 0.2%. A mode near a band's edge can count as local in one cell and not in another, and one can be missed if it's weakly localised, above all in a gap, or if it lies mostly on a displaced neighbour. Under 1,000 cm⁻¹ HSE06's values, which come from its forces, are now and then rough. ", "definitions": "A local mode here lies outside the perfect crystal's phonon bands (over 1% above their top, or in a gap and 2.5% clear of them), and has at least 30% of its kinetic energy on the light atoms and their neighbours. The defect's other atoms may have modes of their own, which are given apart, and only where they were calculated and lie over 2% above the bands. The point group is that of the atoms within about 3 Å of the defect, to 0.05 Å. Modes that it makes degenerate are given as one, at their mean, since the cell's shape and its k-points can split them, and can lower the point group too. Wavenumbers are harmonic unless they're called anharmonic, and are for each element's commonest isotope. Whether a mode shows in infrared absorption or Raman scattering isn't calculated. A light atom's force constants and own wavenumbers are with every other atom held, along its three principal axes, and aren't lines of a spectrum. Its quartiles are those of the wavenumbers among which its kinetic energy along that axis is shared once all atoms move. Inside the host's bands these are rough, since they rest mostly on the perfect crystal's force constants, and are no sharp lines. A small v is a vacancy.", "structure_in_r²SCAN": {"shape": "One La lies 0.53 Å from a 6-fold site of Al, with 10 O at 2.06 to 2.97 Å. One Si lies between the sites, with 3 O at 1.68 to 1.72 Å. A 6-fold site of Al is empty, 2.77 Å from the La and 1.42 Å from the Si. Those two atoms are 3.54 Å apart.", "point_group": "C1", "atoms_Å": {"Si#1": "0.000 0.000 0.000", "O#2": "0.826 1.392 0.448", "O#3": "-1.618 0.106 0.534", "O#4": "0.761 -1.444 0.538", "La#5": "2.263 1.291 2.403"}, "largest_force_left_eV/Å": 0.008}, "electrons_in_r²SCAN": {"net_spin_μB": 0, "least_gap_within_one_spin_at_the_k_point_eV": 3.69, "energies_of_other_net_spins_above_it_unrelaxed_eV": {"2 μB": 4.08}}, "top_of_the_host's_phonon_bands_in_r²SCAN": "877 cm⁻¹, from the force constants of a perfect cell of 190 sites. Those lack the long-range field of the longest longitudinal optical waves, which may lie higher, or in a gap. Without that field a gap among the optical bands can also close, and a mode in it then isn't listed.", "local_modes": "In r²SCAN none was found about Si#1, whose motion is shared among the host's own modes, or only weakly localised.", "modes_above_the_bands_on_the_defect's_other_atoms": [{"r²SCAN_wavenumber_cm⁻¹": 945, "atom_with_the_largest_share": "O (63%), 3.3 Å from the nearest light atom, with Al at 1.73 Å, Al at 1.75 Å and Al at 1.84 Å"}], "light_atoms_in_r²SCAN": [{"atom": "Si#1", "neighbours_Å": {"O#2": 1.68, "O#3": 1.707, "O#4": 1.718}, "principal_axes": [{"axis": "-0.55 -0.81 -0.20", "force_constant_eV/Å²": 37.0, "own_wavenumber_cm⁻¹": 600, "quartiles_cm⁻¹": [330, 510, 780]}, {"axis": "-0.83 0.52 0.18", "force_constant_eV/Å²": 32.8, "own_wavenumber_cm⁻¹": 565, "quartiles_cm⁻¹": [330, 450, 740]}, {"axis": "0.04 -0.27 0.96", "force_constant_eV/Å²": 27.0, "own_wavenumber_cm⁻¹": 513, "quartiles_cm⁻¹": [200, 430, 660]}]}], "own_wavenumber_of_Si#1_along_its_stiffest_axis": {"by_method_cm⁻¹": {"r²SCAN": 600, "HSE06": 603, "PBEsol": 573, "RPBE": 579}, "methods'_range_as_%_of_their_mean": 5.2}, "bonds_by_method_Å": {"mean from Si#1 to O#2, O#3 and O#4": {"r²SCAN": 1.702, "HSE06": 1.698, "PBEsol": 1.717, "RPBE": 1.714}}, "host_crystal": {"primitive_cell_Å": ["-4.7596 0.0000 0.0000", "2.3798 -4.1219 0.0000", "-2.3798 1.3740 4.3321"], "supercell_matrices": {"80 sites": [[-2, -2, 0], [-2, 0, 0], [0, 0, -2]]}}, "run_times": ["r²SCAN relaxation, force constants and local modes, in VASP, in the small cell (80 atoms): 2,302 s on 16 vCPUs (AMD EPYC).", "HSE06 relaxation and displacements, in VASP, in the small cell (80 atoms): 1,745 s on 16 vCPUs (Intel Xeon).", "PBEsol relaxation and displacements, in VASP, in the small cell (80 atoms): 327 s on 16 vCPUs (AMD EPYC).", "RPBE relaxation and displacements, in VASP, in the small cell (80 atoms): 334 s on 16 vCPUs (AMD EPYC).", "r²SCAN single point at another spin, in VASP, in the small cell (80 atoms): 196 s on 16 vCPUs (AMD EPYC)."]}